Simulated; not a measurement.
{"formula": "YNi2In3", "space_group": "P6/mmm", "property": "orbital make-up of the electronic states", "method": {"name": "r²SCAN, with Löwdin's projections of the states", "program": "our DFT code", "known_error": "In our tests on 61 crystals, our DFT code and VASP agreed within 0.05 eV on a centre and 1 point on a share nine times in ten, but another choice of orbitals often changes a share by 10 to 60% of itself, and typically moves a centre by 0.1 eV, or by 0.3 for an early metal's d and 0.7 for a metal's p."}, "notes": ["Our DFT code projects the states on free atoms' orbitals, made orthogonal by Löwdin's method, and our own script averages over energy, so counts and shares are approximate.", "A shell's centre is the mean energy of the middle 80% of its filled states, over all its element's atoms, and its marks are the means around their 10% and 90% points. Its count includes its share of the bonds, so a formally empty shell has one too.", "Energies are from the Fermi level, and states are counted down to −12 eV, or −17 for Y 4d, In 5s and In 5p. A shell may have gaps between its marks, so its centre is a mean and needn't be a level. Weight in a distant band can pull a mark far out, and the centre too.", "Densities of states are of both spins, and are converged to about 5%, except beside narrow peaks and in dips. Those at the Fermi level are averaged over about 0.1 eV, so beside a steep edge they take in its tail.", "The rest of the states lies in shells that aren't named, such as most elements' outer s, or in no orbital, as between the atoms. Most metals' empty p shells aren't projected on, so their neighbours' counts and shares take in part of that weight.", "The d shell of Y is wide enough to take in part of the neighbours' states, so its weight in the filled states and at the Fermi level can be too high.", "These states are calculated without spin–orbit coupling, which would split In 5p."], "caution": "The crystal's structure or ground state is in some doubt; see the notes after the results.", "structure": {"cell": {"a": 5.72, "c": 4.119}, "sites": [["Y", "1a", 0, 0, 0], ["Ni", "2c", "1/3", "2/3", 0], ["In", "3g", 0.5, 0, 0.5]], "relaxed_in": "r²SCAN", "starting_structure": "a guess, made by putting other elements into a structure that a learned potential had relaxed, and scaling its cell"}, "values": {"filled_shells": {"Y 4d": {"electrons_per_atom": 2.0, "centre_eV": -1.88, "lower_mark_eV": -5.8, "upper_mark_eV": -0.3}, "Ni 3d": {"electrons_per_atom": 9.0, "centre_eV": -1.59, "lower_mark_eV": -2.5, "upper_mark_eV": -0.7}, "In 5s": {"electrons_per_atom": 1.0, "centre_eV": -6.4, "lower_mark_eV": -9.3, "upper_mark_eV": -2.8}, "In 5p": {"electrons_per_atom": 2.4, "centre_eV": -3.38, "lower_mark_eV": -7.6, "upper_mark_eV": -0.6}}, "states_at_the_fermi_level_per_eV_per_atom": 0.51, "mean_states_per_eV_per_atom_in_ranges_from_the_fermi_level": {"−1.5 to 0 eV": 1.26, "−0.3 to 0 eV": 0.6, "0 to 0.3 eV": 0.46, "0 to 1.5 eV": 0.33}, "shares_at_the_fermi_level_percent": {"Ni 3d": 38, "In 5p": 31, "Y 4d": 24, "In 5s": 2, "the rest": 5}, "states_at_the_fermi_level_per_eV_per_atom_of_its_element": {"Y 4d": 0.74, "Ni 3d": 0.59, "In 5s": 0.025, "In 5p": 0.31}}, "ground_state": {"method": "r²SCAN", "program": "our DFT code", "energy_above_hull_meV_per_atom": 142, "magnetic_order": "none"}, "notes_on_the_results": {"notes": ["Within 1.5 eV of the Fermi level the density of states, per eV and atom and averaged over about 0.1 eV, is highest (2.54) at −1.35 eV. It stays above half of that from −2.28 to −0.88 eV, which reaches beyond those 1.5 eV. Within 1.5 eV of the Fermi level it is lowest (0.21) at +1.15 eV.", "The remaining notes are on the crystal's structure and ground state.", "Another structure of this formula, one built by analogy with a form of YNi₂Al₃, in space group P6/mmm too but with its atoms arranged differently, lies 59 meV per atom below the crystal."]}, "run_times": {"this_property": ["Our DFT code, r²SCAN single point with density of states (6 atoms, 441 k-points, 2,704-point k-mesh for the density of states): 15 s on 4 vCPUs (AMD EPYC)."]}}